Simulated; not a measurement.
{"formula": "Ba3YRhO6", "space_group": "R-3c", "property": "lattice thermal conductivity", "of": {"temperature_K": 600}, "method": {"name": "the phonons' Boltzmann equation with three-phonon, four-phonon and isotope scattering, and wave-like tunnelling between branches, on forces from r²SCAN", "program": "The DFT code, phono3py 4.13 and FourPhonon 1.3, with our own scripts for the force constants", "known_error": "In our test of r²SCAN near 300 K on 44 crystals that are bonded in three dimensions, it lay typically 13% above single crystals' measured values and 50% above polycrystals', and one in ten was off by a factor of 2."}, "notes": ["The crystal is taken as perfectly ordered, and any mixing of its elements on one kind of site, as in a solid solution, would usually lower the conductivity, and greatly if their masses differ widely.", "The conductivity is a mean over directions, for the perfect lattice as it is at 0 K, whether or not that survives to this temperature.", "The force constants were fitted to the forces in 64 randomly displaced supercells, with Born charges found by perturbation theory with r²SCAN.", "The strongest bonds set the cubic forces' share, which says little of a loosely held atom.", "The carriers' medians are weighted by the heat that each mode carries, and that of the free path needn't be the product of the other two. These medians follow whichever modes still carry the heat, so more scattering can raise them.", "Branches are counted from the lowest at each wavevector.", "The phonons' mesh has 375 wavevectors, and a listed mode's share of the heat is that of all its equivalent wavevectors together. The modes nearest Γ also stand for the longer waves that the mesh misses, so their shares, and those of the lowest frequencies, depend on the mesh.", "Tunnelling between branches is in the conductivity, and is left out of the shares of the heat and of the medians.", "Wavevectors q are in the reciprocal axes of the conventional cell.", "The remaining notes are on the crystal's structure and ground state.", "In our tests on compounds of Rh, Ir, Pd, Pt or Au with oxygen or a halogen, the gap in r²SCAN was typically 30 to 50% narrower than HSE06's, which may itself be too wide."], "values": {"conductivity_W_per_m_K": 3.1, "conductivity_by_axis_W_per_m_K": {"a": 2.4, "b": 2.4, "c": 4.4}, "isotopically_pure_conductivity_W_per_m_K": 3.1, "conductivity_in_100_nm_grains_W_per_m_K": 2.5, "conductivity_by_axis_within_one_100_nm_grain_W_per_m_K": {"a": 1.9, "b": 1.9, "c": 3.8}, "frequency_below_which_heat_is_carried_in_100_nm_grains_cm-1": {"50%": 71, "90%": 235}, "percent_of_heat_by_the_lowest_three_branches_in_100_nm_grains": 55, "lattice_thermal_diffusivity_mm2_per_s": 1.2, "isochoric_heat_capacity_MJ_per_m3_K": 2.46, "heat_carriers": {"median_free_path_nm": 14, "median_speed_km_per_s": 2.7, "median_lifetime_ps": 5.0, "percent_of_heat_capacity_that_carries_half_the_heat": 1.1}, "frequency_below_which_heat_is_carried_cm-1": {"50%": 60, "90%": 201}, "percent_of_heat_by_frequency_cm-1": {"0 to 50": 43, "50 to 100": 27, "100 to 150": 12, "150 to 200": 8, "200 to 250": 4, "250 to 300": 2, "over 300": 5}, "percent_of_heat_by_branch": {"1": 20, "2": 21, "3": 22, "4": 2, "5": 1, "6": 0, "7 to 66": 33}, "modes_that_carry_the_most_heat": [{"branch": 3, "at": "q = (1/5, 0, 0)", "equivalent_wavevectors": 6, "frequency_cm-1": 38, "speed_km_per_s": 5.0, "lifetime_ps": 19, "percent_of_heat": 6.8}, {"branch": 1, "at": "q = (1/5, 0, 0)", "equivalent_wavevectors": 6, "frequency_cm-1": 20, "speed_km_per_s": 2.7, "lifetime_ps": 33, "percent_of_heat": 3.4}, {"branch": 3, "at": "q = (1/5, 0, 1/5)", "equivalent_wavevectors": 6, "frequency_cm-1": 49, "speed_km_per_s": 4.9, "lifetime_ps": 9.3, "percent_of_heat": 2.5}, {"branch": 3, "at": "q = (0, 0, 1/5)", "equivalent_wavevectors": 2, "frequency_cm-1": 34, "speed_km_per_s": 5.6, "lifetime_ps": 22, "percent_of_heat": 2.5}, {"branch": 3, "at": "q = (0, 1/5, 1/5)", "equivalent_wavevectors": 6, "frequency_cm-1": 47, "speed_km_per_s": 4.8, "lifetime_ps": 9.3, "percent_of_heat": 2.5}, {"branch": 2, "at": "q = (1/5, 0, 0)", "equivalent_wavevectors": 6, "frequency_cm-1": 21, "speed_km_per_s": 2.7, "lifetime_ps": 23, "percent_of_heat": 2.4}, {"branch": 2, "at": "q = (0, 1/5, 1/5)", "equivalent_wavevectors": 6, "frequency_cm-1": 30, "speed_km_per_s": 3.0, "lifetime_ps": 22, "percent_of_heat": 2.3}, {"branch": 2, "at": "q = (1/5, 0, 1/5)", "equivalent_wavevectors": 6, "frequency_cm-1": 29, "speed_km_per_s": 3.0, "lifetime_ps": 22, "percent_of_heat": 2.3}], "heat_capacity_weighted_anharmonic_linewidth_percent_of_frequency": 3.7, "cubic_forces_at_classical_thermal_displacements_percent_of_harmonic": 22, "four_phonon_percent_of_heat_carrying_phonons_scattering": 8, "tunnelling_percent_of_conductivity": 15}, "structure": {"cell": {"a": 10.295, "c": 11.566}, "sites": [["Ba", "18e", 0.3677, 0, 0.25], ["Y", "6a", 0, 0, 0.25], ["Rh", "6b", 0, 0, 0], ["O", "36f", 0.0187, 0.1684, 0.3864]], "relaxed_in": "r²SCAN", "starting_structure": "a guess, made by putting other elements into another crystal's structure, and relaxing or resizing it with learned potentials"}, "ground_state": {"method": "r²SCAN", "program": "dft", "energy_above_hull_meV_per_atom": 0, "magnetic_order": "none"}, "notes_on_the_results": {"notes": ["The conductivity would be 8% higher without four-phonon scattering, and unchanged in the relaxation-time approximation.", "Our own correction for the longest sound waves, which phono3py's mesh samples poorly, gives 11% of the conductivity.", "The grains' walls are taken to scatter every phonon. The conductivity in grains includes 0.47 W/(m K) of tunnelling, which was calculated again with the walls' scattering added to the modes' widths. The values by axis within one grain include tunnelling.", "Tunnelling isn't calculated again for the mean values without four-phonon scattering and with one isotope of each element, but is held at 0.47 W/(m K).", "By the fitted force constants, the lowest optical mode at Γ is 85 cm⁻¹, moving the atoms mostly perpendicular to c, with 95% of its kinetic energy on Ba; and the lowest mode of the waves that double the cell, at q = (1/2, 0, 1/2), is 60 cm⁻¹, moving the atoms mostly perpendicular to c, with 69% of its kinetic energy on Ba, 11% on Y and 10% on O. A mode can be low because its atoms are heavy, so these shares needn't show which atom is held most loosely.", "A separate calculation of its harmonic spectrum, by frozen waves, found no imaginary mode at its own wavevectors."]}, "run_times": {"this_property": ["Drawing of randomly displaced supercells: 3 s on 4 vCPUs (AMD EPYC).", "r²SCAN single point, 68 runs: from 8 s (66 atoms, 4 k-points) to 33 s (110 atoms, 2×2×2 k-mesh) on 16 vCPUs (AMD EPYC), summing to 18 min.", "r²SCAN DFPT permittivity and Born charges with their ground state (22 atoms, 54 k-points, further k-points of its own for the field's response): 16 s on 16 vCPUs (AMD EPYC).", "phono3py and FourPhonon, phonon Boltzmann transport with three-phonon scattering and randomly sampled four-phonon processes, after a fit of force constants to given forces (22 atoms, 375 three-phonon q-points): 11 min on 16 vCPUs (AMD EPYC).", "Together these used 7.9 vCPU-hours."]}}